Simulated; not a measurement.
{"property": "local vibrational modes of a defect", "host": "polar orthorhombic HfO₂", "formula": "HfO2", "defect": "Sc on a site of Hf paired with an interstitial H", "symbol": "Sc_Hf–H_i", "charge": "-2", "space_group_of_the_host": "Pca2_1", "series": ["Local modes of an interstitial H paired with another defect, in polar orthorhombic HfO₂", "Local modes of Sc_Hf–H_i in polar orthorhombic HfO₂, by charge", "Local modes of Sc_Hf–H_i(-2) across hosts"], "method": "Every value is calculated by DFT, and not measured, in the plane-wave PAW program VASP 6.6.1, and is in the meta-GGA r²SCAN unless it's under another method's name. The cell has 96 sites, on the lattice of r²SCAN in our DFT code, with one mean-value k-point, a cutoff of 500 eV and the PAW files H_GW, Hf_sv_GW, O_GW_new and Sc_sv_GW. Its charge has a uniform background, and its forces no correction for that. Each run began with a rough one in PBEsol, from neutral atoms, whose mismatch in charge can set off a BRMIX warning there. The form and spin that it starts from were the lowest at this charge in HSE06, in a search of many sites, shapes and spins in our DFT code, on an earlier build, in which this charge is stable for some Fermi levels. That leaves out states whose carrier spreads into the host's bands. Such a search misses a lower form in about 4% of cases. r²SCAN relaxed that start, and moved the light atom (H#1) by ±0.02 Å along three axes. The other force constants began as the perfect supercell's in r²SCAN, with guessed springs for new bonds. Those that a local mode needs were then calculated, by further moves along it, until at least 95% of it lay along calculated moves. That analysis is by our own code. To compare methods, the screened hybrid HSE06 and the GGAs PBEsol and RPBE were each set to relax the defect in that cell, and to move it there along the highest of those modes, up to three (only the highest of a degenerate set), allowing for a small change in their shape. All keep that one lattice. Each method's own would change its values. There is no dispersion term, spin–orbit coupling, temperature or zero-point expansion of the lattice.", "lab_check": "For modes of H, r²SCAN passed a check against 43 measured lines, mostly stretches, in Si, Ge, III–V and II–VI compounds and oxides. Taking the anharmonic fundamental where one is given, it was 3.3% off on average and 12% at worst, and its changes between defects in one host were 15% off, with the right sign in all 61 that were over 3%. Ten of those stretches have only a harmonic value, which was 5% too high on average. With the same anharmonic shifts, HSE06 was about 4% off (mostly too high), PBEsol 6% (mostly too low) and RPBE 3%. Over both H and heavier atoms, 45 isotope shifts were 4.6% off. Most of the measured lines were read in abstracts, reviews and tables, and no mode in a gap of the host's bands was among them.", "known_error": "In 95 defects in oxides, nitrides and other crystals with wide gaps, a cell of about twice this size changed local modes by 0.5% on average and 2.6% at most, but for one that relaxed otherwise. A 2×2×2 k-mesh changed those of about 120 defects by 0.2% on average and 3% at most. Harder PAW files at 950 eV changed 115 defects' modes by 0.5% on average and 7% at most. Moving every atom changed three defects' by at most 0.2%. A mode near a band's edge can count as local in one cell and not in another, and one can be missed if it's weakly localised, above all in a gap, or if it lies mostly on a displaced neighbour. Under 1,000 cm⁻¹ HSE06's values, which come from its forces, are now and then rough. ", "definitions": "A local mode here lies outside the perfect crystal's phonon bands (over 1% above their top, or in a gap and 2.5% clear of them), and has at least 30% of its kinetic energy on the light atoms and their neighbours. The defect's other atoms may have modes of their own, which are given apart, and only where they were calculated and lie over 2% above the bands. The point group is that of the atoms within about 3 Å of the defect, to 0.05 Å. Modes that it makes degenerate are given as one, at their mean, since the cell's shape and its k-points can split them, and can lower the point group too. Wavenumbers are harmonic unless they're called anharmonic, and are for each element's commonest isotope. Whether a mode shows in infrared absorption or Raman scattering isn't calculated. A light atom's force constants and own wavenumbers are with every other atom held, along its three principal axes, and aren't lines of a spectrum. Its quartiles are those of the wavenumbers among which its kinetic energy along that axis is shared once all atoms move. Inside the host's bands these are rough, since they rest mostly on the perfect crystal's force constants, and are no sharp lines. A small v is a vacancy.", "structure_in_r²SCAN": {"shape": "One H lies between the sites, with 2 Hf at 1.95 to 1.97 Å and 4 O at 2.13 to 2.30 Å. One Sc lies on a 7-fold site of Hf, with 7 O at 2.12 to 2.41 Å and 1 H at 2.57 Å. Those two atoms are 2.57 Å apart. Of the host's other atoms, these have drawn together: Hf–O from 3.25 to 2.43 Å.", "point_group": "C1", "atoms_Å": {"H#1": "0.000 0.000 0.000", "Hf#2": "0.174 0.207 1.936", "Hf#3": "-1.920 0.140 -0.437", "O#4": "-0.619 -1.151 -1.677", "O#5": "-0.963 1.765 0.814", "O#6": "-1.624 -0.776 1.410", "O#7": "1.801 1.220 0.750", "O#8": "1.070 -1.539 1.414", "Sc#9": "0.524 -2.473 -0.482"}, "largest_force_left_eV/Å": 0.007}, "electrons_in_r²SCAN": {"net_spin_μB": 0, "least_gap_within_one_spin_at_the_k_point_eV": 4.19, "energies_of_other_net_spins_above_it_unrelaxed_eV": {"2 μB": 4.34}}, "top_of_the_host's_phonon_bands_in_r²SCAN": "786 cm⁻¹, from the force constants of a perfect cell of 144 sites. Those lack the long-range field of the longest longitudinal optical waves, which may lie higher, or in a gap. Without that field a gap among the optical bands can also close, and a mode in it then isn't listed.", "local_modes": [{"r²SCAN_wavenumber_cm⁻¹": 1567, "degeneracy": 1, "lies": "99% above the host's phonon bands", "shares_of_its_kinetic_energy": {"H#1": 0.98}, "moves_for_a_longest_of_1": {"H#1": "0.28 0.32 0.90"}, "changes_of_bonds_with_those_moves": {"H#1–Hf#2": -0.96, "H#1–Hf#3": 0.45, "H#1–O#4": 0.99, "H#1–O#5": -0.48, "H#1–O#6": -0.25, "H#1–O#7": -0.7, "H#1–O#8": -0.47}, "isotopes_in_r²SCAN": [{"change": "D in place of H at H#1", "wavenumber_cm⁻¹": 1119, "shift_cm⁻¹": -447.6, "ratio_of_H's_to_D's": 1.4}], "by_method_cm⁻¹": {"r²SCAN": 1567, "HSE06": 1558, "PBEsol": 1508, "RPBE": 1559}, "methods'_range_as_%_of_their_mean": 3.8}, {"r²SCAN_wavenumber_cm⁻¹": 1369, "degeneracy": 1, "lies": "74% above the host's phonon bands", "shares_of_its_kinetic_energy": {"H#1": 0.97}, "moves_for_a_longest_of_1": {"H#1": "0.94 -0.28 -0.20"}, "changes_of_bonds_with_those_moves": {"H#1–Hf#2": 0.14, "H#1–Hf#3": 0.89, "H#1–O#5": 0.74, "H#1–O#6": 0.71, "H#1–O#7": -0.54, "H#1–O#8": -0.51}, "isotopes_in_r²SCAN": [{"change": "D in place of H at H#1", "wavenumber_cm⁻¹": 985, "shift_cm⁻¹": -383.7, "ratio_of_H's_to_D's": 1.389}], "by_method_cm⁻¹": {"r²SCAN": 1369, "HSE06": 1375, "PBEsol": 1324, "RPBE": 1347}, "methods'_range_as_%_of_their_mean": 3.7}, {"r²SCAN_wavenumber_cm⁻¹": 1108, "degeneracy": 1, "lies": "41% above the host's phonon bands", "shares_of_its_kinetic_energy": {"H#1": 0.9, "O#5": 0.04, "O#6": 0.03}, "moves_for_a_longest_of_1": {"H#1": "0.20 0.90 -0.39", "O#5": "0.03 -0.03 -0.03"}, "changes_of_bonds_with_those_moves": {"H#1–Hf#2": 0.27, "H#1–O#4": 0.25, "H#1–O#5": -0.55, "H#1–O#6": 0.73, "H#1–O#7": -0.53, "H#1–O#8": 0.76}, "isotopes_in_r²SCAN": [{"change": "D in place of H at H#1", "wavenumber_cm⁻¹": 840, "shift_cm⁻¹": -268.4, "ratio_of_H's_to_D's": 1.319}], "by_method_cm⁻¹": {"r²SCAN": 1108, "HSE06": 1115, "PBEsol": 1043, "RPBE": 1065}, "methods'_range_as_%_of_their_mean": 6.7}], "light_atoms_in_r²SCAN": [{"atom": "H#1", "neighbours_Å": {"Hf#2": 1.955, "Hf#3": 1.974, "O#4": 2.127, "O#5": 2.169, "O#6": 2.286, "O#7": 2.3, "O#8": 2.348}, "principal_axes": [{"axis": "-0.28 -0.32 -0.91", "force_constant_eV/Å²": 8.95, "own_wavenumber_cm⁻¹": 1554, "quartiles_cm⁻¹": [1570, 1570, 1570]}, {"axis": "0.94 -0.27 -0.20", "force_constant_eV/Å²": 6.77, "own_wavenumber_cm⁻¹": 1352, "quartiles_cm⁻¹": [1370, 1370, 1370]}, {"axis": "0.18 0.91 -0.37", "force_constant_eV/Å²": 4.19, "own_wavenumber_cm⁻¹": 1064, "quartiles_cm⁻¹": [1110, 1110, 1110]}], "harmonic_zero_point_energy_saved_by_D_meV": 71}], "bonds_by_method_Å": {"mean from H#1 to Hf#2 and Hf#3": {"r²SCAN": 1.964, "HSE06": 1.967, "PBEsol": 1.979, "RPBE": 1.968}}, "host_crystal": {"primitive_cell_Å": ["0.0000 5.0301 0.0000", "0.0000 0.0000 5.0588", "5.2461 0.0000 0.0000"], "supercell_matrices": {"96 sites": [[0, 0, 2], [1, 2, 0], [-2, 0, 1]]}}, "run_times": ["r²SCAN relaxation, force constants and local modes, in VASP, in the small cell (97 atoms): 3,672 s on 16 vCPUs (AMD EPYC).", "HSE06 relaxation and displacements, in VASP, in the small cell (97 atoms): 10,396 s on 32 vCPUs (Intel Xeon).", "PBEsol relaxation and displacements, in VASP, in the small cell (97 atoms): 1,240 s on 16 vCPUs (AMD EPYC).", "RPBE relaxation and displacements, in VASP, in the small cell (97 atoms): 1,152 s on 16 vCPUs (AMD EPYC).", "r²SCAN single point at another spin, in VASP, in the small cell (97 atoms): 167 s on 32 vCPUs (AMD EPYC)."]}